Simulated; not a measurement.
{"formula": "Eu(BF4)Cl", "space_group": "Pmn2_1", "property": "effective masses", "method": {"name": "r²SCAN without spin–orbit coupling or phonons, as the bare bands' conductivity masses, averaged over each edge's carriers at 300 K", "program": "The DFT code and BoltzTraP2 26.3.1", "known_error": "We have no test on magnets or on bands as narrow as its holes', whose masses depend strongly on the functional, and whose real carriers often hop as small polarons."}, "notes": ["A carrier's mass is the harmonic mean over directions.", "The distance to the next band is the least at one k-point, among the states within 0.1 eV of the edge.", "A density-of-states mass is that of one band with both spins which would hold as many carriers.", "Spin–orbit coupling on its heavy atoms can change the masses markedly.", "Spin–orbit coupling splits a degenerate valence top, and can make the holes' density-of-states mass lighter.", "The moments are held in their order, which a real crystal may have lost at 300 K. Another order, even of nearly the same energy, can halve or double a heavy mass.", "Values are capped at 50 mₑ. A heavier mass is only rough, and the interpolation's noise can make it far too light.", "r²SCAN puts europium's filled 4f states too high, so the holes here may be theirs where a real crystal's aren't.", "Coordinates of k are in the reciprocal axes of the conventional cell.", "The remaining notes are on the crystal's structure and ground state.", "r²SCAN can make the volume of a compound of divalent Eu 5% too small.", "r²SCAN puts europium's filled 4f states too high, so the real gap may be much wider than r²SCAN's.", "r²SCAN can choose the wrong magnetic order, or give one to a crystal that really has none."], "caution": "Some of these results are doubtful; see the notes after them.", "structure": {"cell": {"a": 5.097, "b": 8.903, "c": 4.412}, "sites": [["Eu", "2a", 0, 0.1985, 0], ["B", "2a", 0, 0.6289, 0.0827], ["Cl", "2a", 0, 0.973, 0.4977], ["F", "2a", 0, 0.4821, 0.9767], ["F", "2a", 0, 0.6341, 0.3973], ["F", "4b", 0.2274, 0.7045, 0.9793]], "relaxed_in": "r²SCAN", "starting_structure": "a guess, made by putting other elements into another crystal's structure, and relaxing or resizing it with learned potentials"}, "values": {"electron_mass_mₑ": 1.5, "electron_masses_by_direction_mₑ": {"along c": 1.2, "along a": 1.4, "along b": 2.4}, "electron_density_of_states_mass_mₑ": 1.1, "effective_density_of_conduction_states_at_300_K_per_cm3": 3e+19, "conduction_bottom_at": "Γ", "distance_to_the_next_conduction_band_of_its_spin_eV": 0.05, "distance_to_the_conduction_bottom_of_the_other_spin_eV": 0.47, "hole_mass_mₑ": "over 50", "hole_masses_by_direction_mₑ": {"along a": "over 50", "along c": "over 50", "along b": "over 50"}, "hole_density_of_states_mass_mₑ": "over 50", "valence_top_at": "zone-boundary point k = (0.5, 0, 0.5)", "distance_to_the_next_valence_band_of_its_spin_eV": 0.0, "distance_to_the_valence_top_of_the_other_spin_eV": "over 3"}, "ground_state": {"method": "r²SCAN", "program": "dft", "energy_above_hull_meV_per_atom": 0, "magnetic_order": "ferromagnetic", "kind_of_order_is_decided_in_this_method": false}, "notes_on_the_results": {"notes": ["Holes, whose edge lies at the zone-boundary point k = (0.5, 0, 0.5): 210 mₑ along a, 420 along c and 7200 along b, with a harmonic mean of 410. Their density-of-states mass, that of one band with both spins which would hold as many carriers as all their valleys do, is 64 mₑ. Two bands of one spin meet at the edge, to within 5 meV. The other spin's edge lies about 4.13 eV lower.", "The gap of these bands, 2.54 eV, is well under HSE06's, 4.82, so their edges may be other states than the real ones, or have other shapes.", "The remaining notes are on the crystal's structure and ground state.", "The magnetic order is undecided, since the lowest states are too close to rank with confidence.", "The gap depends on the order: in r²SCAN and on the same k-points, another state, with opposed spins and no net moment, has a gap that is 0.07 eV wider."]}, "run_times": {"this_property": ["r²SCAN single point with band energies, 7 runs (14 atoms, 320 k-points, spin-polarised): from 36 s (bands at 4 k-points) to 70 s (bands at 320 k-points) on 16 vCPUs, summing to 6.0 min.", "BoltzTraP2, band interpolation and Boltzmann transport (14 atoms, 18 bands, 282 irreducible k-points): 20 s on 4 vCPUs (AMD EPYC).", "Together these used 98 vCPU-minutes."]}}